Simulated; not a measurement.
{"formula": "K4OsO4", "space_group": "I4/m", "property": "magnetic ordering temperature, exchange couplings and magnons", "method": {"name": "r²SCAN fit to collinear orders' energies, with a classical Monte Carlo", "program": "The DFT code and UppASD 6.0.2", "known_error": "On insulators in our tests, it came within a quarter of the measured ordering temperature for 8 of 17, and was mostly too high."}, "notes": ["These values belong to the calculated collinear order, which may well not be the real one, and another order would have others.", "The couplings are from the energies of collinear orders, with the relaxed crystal held. 12 runs were made, in cells of up to 36 atoms. The k-meshes have 20 to 45 points.", "The model leaves out anisotropy, which can hold a collinear order against a small gain.", "The Curie–Weiss temperature is much rougher than an ordering temperature, and can have the wrong sign where couplings compete.", "A coupling's neighbours are the number of such pairs that an atom of its first site has, on average.", "With the same couplings, quantum spins S would have mean-field and Curie–Weiss temperatures (S + 1)/S times as large as these classical ones.", "The values leave out spin–orbit coupling.", "The remaining notes are on the crystal's structure and ground state.", "With spin–orbit coupling a gap in r²SCAN is usually too narrow, so it needn't be nearer the real one than the gap without.", "The magnetic orders were compared without spin–orbit coupling, which is strong on Os, and can change which is lowest.", "r²SCAN can choose the wrong magnetic order, or give one to a crystal that really has none."], "caution": "Some of these results are doubtful; see the notes after them.", "values": {"neel_temperature_K": null, "mean_field_temperature_K": null, "curie_weiss_temperature_K": -13, "model_keeps_the_order": false, "magnon_bandwidth_meV": null, "mean_spins_with_what_they_induce_μB": {"Os": 2.0}, "chief_couplings": [{"pair": "Os–Os", "distance_Å": 5.41, "neighbours": 2, "spins": "opposed", "J_meV": -1.77}, {"pair": "Os–Os", "distance_Å": 6.12, "neighbours": 8, "spins": "half opposed", "J_meV": 0.05}, {"pair": "Os–Os", "distance_Å": 7.76, "neighbours": 4, "spins": "half opposed", "J_meV": -0.05}]}, "structure": {"cell": {"a": 7.76, "c": 5.413}, "sites": [["K", "8h", 0.2062, 0.4105, 0], ["Os", "2a", 0, 0, 0], ["O", "8h", 0.0745, 0.767, 0]], "relaxed_in": "r²SCAN", "starting_structure": "a guess, made by putting other elements into another crystal's structure, and relaxing or resizing it with learned potentials"}, "ground_state": {"method": "r²SCAN", "program": "dft", "energy_above_hull_meV_per_atom": 0, "magnetic_order": "antiferromagnetic"}, "notes_on_the_results": {"notes": ["They are fitted to E = −Σ J e·e over pairs of unit vectors, so a positive J favours parallel spins. There are 3 couplings, out to 7.8 Å, which take in those of longer bonds. The fit misses the energies by 0.00 meV per spin, where those energies span 4.0 meV per spin. One of the orders lies 0.11 meV per spin below the calculated order.", "All of one atom's couplings add up to: Os +3.54 meV. In such a sum each counts as positive where it favours this order. In the model, parallel spins lie 3.4 meV per spin above this order, with the structure held.", "Cooled in UppASD, the model ends in a spiral or canted state, 0.11 meV per spin below this order. That gain is 5.7% of the cooled state's energy. In that state the Os–Os pairs at 6.12 Å that are opposed in this order have a mean cosine of 0.00, and the Os–Os pairs at 7.76 Å that are parallel in this order have a mean cosine of −1.00.", "In a classical Monte Carlo (UppASD) the cooled state orders at 4.6 K, against 15 K in mean field. Since that state isn't the collinear order that was calculated, neither of its temperatures is given as a value.", "The remaining notes are on the crystal's structure and ground state.", "Without a U, the gap in r²SCAN of a compound with moments on an open d shell can be several times too narrow."]}, "run_times": {"this_property": ["r²SCAN single point, 8 runs (spin-polarised): from 9 s (18 atoms, 36 k-points) to 21 s (36 atoms, 20 k-points) on 16 vCPUs (Intel Xeon), summing to 1.7 min.", "r²SCAN single point, 4 runs (18 atoms, spin-polarised): from 18 s (45 k-points) to 22 s (36 k-points) on 4 vCPUs (Intel Xeon), summing to 79 s.", "UppASD, classical Heisenberg Monte Carlo temperature scan with the model's ground state (2 spins and 14 couplings per cell, supercells of some thousands of spins): 41 s on 16 vCPUs (AMD EPYC).", "Together these used 43 vCPU-minutes."]}}